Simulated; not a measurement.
{"formula": "V6PtIn", "space_group": "Pm-3", "property": "plasma frequency and Fermi velocity", "method": {"name": "r²SCAN", "program": "The DFT code and BoltzTraP2 26.3.1", "known_error": "In our tests on 28 metals, its plasma frequencies missed the measured ones by 13% in the median and were mostly too high, most of all in the magnets Fe and FeSn, at 1.7 and 2.6 times the measured."}, "notes": ["BoltzTraP2 interpolated the bands from 892 irreducible k-points. The sums over the Fermi surface are at 300 K, without spin–orbit coupling. The plasma frequency is Drude's, unscreened. All electrons are taken to have one mean free path λ, which isn't calculated. Correlations that make electrons heavier are left out.", "These are the figures of the magnetic order that is given, and can change much with that order.", "The remaining notes are on the crystal's structure and ground state.", "r²SCAN can give a metal moments that are too large, or that the real one lacks, and can choose the wrong order."], "caution": "The crystal's structure or ground state is in some doubt; see the notes after the results.", "structure": {"cell": {"a": 4.887}, "sites": [["V", "6f", 0.2407, 0, 0.5], ["Pt", "1a", 0, 0, 0], ["In", "1b", 0.5, 0.5, 0.5]], "relaxed_in": "r²SCAN", "starting_structure": "a guess, made by putting other elements into a known structure and scaling its cell"}, "values": {"plasma_frequency_eV": 2.13, "rms_fermi_velocity_1e5_m_per_s": 1.6, "resistivity_times_mean_free_path_1e-16_ohm_m2": 19.6}, "ground_state": {"method": "r²SCAN", "program": "dft", "energy_above_hull_meV_per_atom": 100, "magnetic_order": "antiferromagnetic"}, "notes_on_the_results": {"notes": ["On their own k-mesh, these sums have 0.99 states per eV and atom at the Fermi level.", "The remaining notes are on the crystal's structure and ground state.", "In its magnetic order, a distortion strains the crystal by up to 0.6% and shifts atoms by up to 0.01 Å, which is averaged out in the structure that is given."]}, "run_times": {"this_property": ["r²SCAN single point with band energies, 6 runs (8 atoms, 686 k-points, spin-polarised): from 24 s (bands at 120 k-points) to 43 s (bands at 446 k-points) on 16 vCPUs (AMD EPYC), summing to 3.5 min.", "BoltzTraP2, band interpolation and Boltzmann transport, 3 runs (8 atoms, 10 bands): from 7 s (120 irreducible k-points) to 8 s (892 irreducible k-points) on 4 vCPUs (AMD EPYC), summing to 22 s.", "Together these used 57 vCPU-minutes."]}}